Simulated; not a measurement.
{"series": "Selective deposition: Zr(NMe₂)₄ [tetrakis(dimethylamido)zirconium] on a layer of each inhibitor on amorphous SiO₂ with 4.1 OH per nm²", "what_changes": "the inhibitor", "about": "These values are gathered from the members' own records, and the series may have further members that aren't given here. A pair of members is compared in the methods that have both. The methods disagree on it if two put it in opposite orders, each by more than any stated margin, and it's otherwise too close to tell if one is within that margin. Signs are counted likewise. A percentage is null where the mean size is within the margin. Agreement between methods doesn't show that they're right.", "quantities": [{"quantity": "the whole precursor's adsorption energy on the full layer, in eV", "methods_and_checks": ["Plane-wave PAW DFT on slabs in the DFT code. Learned potentials proposed the structures, r²SCAN+rVV10 converged them, and any other method is a single point on those. Energies have no zero-point terms. Each member has the fastest of its searched reactions, by transition-state theory at 250 °C and 10 Pa, so the sort can change along the series. A product can fall back until its by-product leaves, or until a further step uses it up, which is assumed to take a second. An H atom that splits off an arriving molecule on a metal is assumed not to return. The layer is one packing in a small periodic cell, on an ideal slab, and a missing molecule repeats in every cell. A real layer has a range of gaps, and boundaries and dirt, and can spread aside to make room. A co-reactant can also change it, as by hydrolysing a silane's remaining ligands. So these numbers don't say whether a real film grows. No barrier in a layer has been checked against a measurement. Forty cases on layers were searched again, from another seed and with twice the effort. In r²SCAN+rVV10, 76 bound states moved by 0.06 eV on average (5% of the binding), and three were lower by 0.2 to 0.9 eV. 126 reactions' tops moved by 0.15 eV (13% of their mean distance from the gas's level): 12 were lower by 0.2 to 1.3 eV, and 14 higher by 0.2 to 1.0. So the fastest rate at 250 °C moved over a hundredfold on 17 of 75 faces. Both searches share their potentials and their rules for sites, and can miss the same path. These are calculated steps on ideal slabs, and no forecast of whether or where a film grows, even where the methods agree. A rule that we built on such steps called 22 of 50 published cases of selective deposition rightly (44%), where always saying “no selectivity” gets 25."], "members": [{"member": "AcOH [acetic acid]", "r²SCAN+rVV10": -1.09, "rev-vdW-DF2": -0.87, "optB88-vdW": -1.29, "HSE06-D3(BJ)": -1.0, "ωB97M-V": -1.18}, {"member": "SiMe₂(NMe₂)₂ [bis(dimethylamino)dimethylsilane]", "r²SCAN+rVV10": -0.73, "rev-vdW-DF2": -0.64, "optB88-vdW": -1.0, "HSE06-D3(BJ)": -0.77, "ωB97M-V": -0.81}, {"member": "SiMe₃(NMe₂) [(dimethylamino)trimethylsilane]", "rev-vdW-DF2": -0.61, "optB88-vdW": -1.01, "HSE06-D3(BJ)": -0.77, "ωB97M-V": -0.88}]}, {"quantity": "the energy of the fastest reaction's top on the full layer, from the reactants, in eV", "methods_and_checks": ["Plane-wave PAW DFT on slabs in the DFT code. Learned potentials proposed the structures, r²SCAN+rVV10 converged them, and any other method is a single point on those. Energies have no zero-point terms. Each member has the fastest of its searched reactions, by transition-state theory at 250 °C and 10 Pa, so the sort can change along the series. A product can fall back until its by-product leaves, or until a further step uses it up, which is assumed to take a second. An H atom that splits off an arriving molecule on a metal is assumed not to return. The layer is one packing in a small periodic cell, on an ideal slab, and a missing molecule repeats in every cell. A real layer has a range of gaps, and boundaries and dirt, and can spread aside to make room. A co-reactant can also change it, as by hydrolysing a silane's remaining ligands. So these numbers don't say whether a real film grows. No barrier in a layer has been checked against a measurement. Forty cases on layers were searched again, from another seed and with twice the effort. In r²SCAN+rVV10, 76 bound states moved by 0.06 eV on average (5% of the binding), and three were lower by 0.2 to 0.9 eV. 126 reactions' tops moved by 0.15 eV (13% of their mean distance from the gas's level): 12 were lower by 0.2 to 1.3 eV, and 14 higher by 0.2 to 1.0. So the fastest rate at 250 °C moved over a hundredfold on 17 of 75 faces. Both searches share their potentials and their rules for sites, and can miss the same path. These are calculated steps on ideal slabs, and no forecast of whether or where a film grows, even where the methods agree. A rule that we built on such steps called 22 of 50 published cases of selective deposition rightly (44%), where always saying “no selectivity” gets 25."], "members": [{"member": "AcOH [acetic acid]", "note": "[C₂H₃O₂]* + Zr(NMe₂)₄ → NMe₂* + [C₂H₃O₂]Zr(NMe₂)₃, where the inhibitor's group is in square brackets. Its top is a constrained structure, and no saddle.", "r²SCAN+rVV10": -0.82, "rev-vdW-DF2": -0.54, "optB88-vdW": -1.03, "HSE06-D3(BJ)": -0.6, "ωB97M-V": -1.05}, {"member": "SiMe₂(NMe₂)₂ [bis(dimethylamino)dimethylsilane]", "note": "O–H* + Zr(NMe₂)₄ → O–Zr(NMe₂)₃* + HNMe₂.", "r²SCAN+rVV10": -0.25, "rev-vdW-DF2": 0.04, "optB88-vdW": -0.41, "HSE06-D3(BJ)": -0.08, "ωB97M-V": -0.39}, {"member": "SiMe₃(NMe₂) [(dimethylamino)trimethylsilane]", "note": "O–H* + Zr(NMe₂)₄ → O–Zr(NMe₂)₃* + HNMe₂. ", "rev-vdW-DF2": 0.99, "optB88-vdW": 0.54, "HSE06-D3(BJ)": 0.91, "ωB97M-V": 0.63}]}, {"quantity": "the whole precursor's adsorption energy on the layer with one molecule missing, in eV", "methods_and_checks": ["Plane-wave PAW DFT on slabs in the DFT code. Learned potentials proposed the structures, r²SCAN+rVV10 converged them, and any other method is a single point on those. Energies have no zero-point terms. Each member has the fastest of its searched reactions, by transition-state theory at 250 °C and 10 Pa, so the sort can change along the series. A product can fall back until its by-product leaves, or until a further step uses it up, which is assumed to take a second. An H atom that splits off an arriving molecule on a metal is assumed not to return. The layer is one packing in a small periodic cell, on an ideal slab, and a missing molecule repeats in every cell. A real layer has a range of gaps, and boundaries and dirt, and can spread aside to make room. A co-reactant can also change it, as by hydrolysing a silane's remaining ligands. So these numbers don't say whether a real film grows. No barrier in a layer has been checked against a measurement. Forty cases on layers were searched again, from another seed and with twice the effort. In r²SCAN+rVV10, 76 bound states moved by 0.06 eV on average (5% of the binding), and three were lower by 0.2 to 0.9 eV. 126 reactions' tops moved by 0.15 eV (13% of their mean distance from the gas's level): 12 were lower by 0.2 to 1.3 eV, and 14 higher by 0.2 to 1.0. So the fastest rate at 250 °C moved over a hundredfold on 17 of 75 faces. Both searches share their potentials and their rules for sites, and can miss the same path. These are calculated steps on ideal slabs, and no forecast of whether or where a film grows, even where the methods agree. A rule that we built on such steps called 22 of 50 published cases of selective deposition rightly (44%), where always saying “no selectivity” gets 25."], "members": [{"member": "AcOH [acetic acid]", "r²SCAN+rVV10": -1.01, "rev-vdW-DF2": -0.8, "optB88-vdW": -1.2, "HSE06-D3(BJ)": -0.91, "ωB97M-V": -1.08}, {"member": "SiMe₂(NMe₂)₂ [bis(dimethylamino)dimethylsilane]", "r²SCAN+rVV10": -0.77, "rev-vdW-DF2": -0.69, "optB88-vdW": -1.14, "HSE06-D3(BJ)": -0.92, "ωB97M-V": -0.9}, {"member": "SiMe₃(NMe₂) [(dimethylamino)trimethylsilane]", "r²SCAN+rVV10": -0.77, "rev-vdW-DF2": -0.69, "optB88-vdW": -1.04, "HSE06-D3(BJ)": -0.84, "ωB97M-V": -0.85}], "agreement": {"margin": 0.1, "all methods": {"on_each_member's_sign": {"agree": 3, "disagree": 0}, "on_each_pair's_order": {"agree": 0, "disagree": 0, "too_close_to_tell": 3}}, "rev-vdW-DF2 against r²SCAN+rVV10": {"on_each_member's_sign": {"agree": 3, "disagree": 0}, "on_each_pair's_order": {"agree": 2, "disagree": 0, "too_close_to_tell": 1}, "mean_difference": 0.123, "mean_absolute_difference_as_percent_of_the_mean_size": 14.5, "mean_absolute_difference_in_changes_between_members_as_percent_of_their_mean_size": 54.2}, "optB88-vdW against r²SCAN+rVV10": {"on_each_member's_sign": {"agree": 3, "disagree": 0}, "on_each_pair's_order": {"agree": 1, "disagree": 0, "too_close_to_tell": 2}, "mean_difference": -0.277, "mean_absolute_difference_as_percent_of_the_mean_size": 32.5, "mean_absolute_difference_in_changes_between_members_as_percent_of_their_mean_size": 75.0}, "HSE06-D3(BJ) against r²SCAN+rVV10": {"on_each_member's_sign": {"agree": 3, "disagree": 0}, "on_each_pair's_order": {"agree": 0, "disagree": 0, "too_close_to_tell": 3}, "mean_difference": -0.04, "mean_absolute_difference_as_percent_of_the_mean_size": 12.5, "mean_absolute_difference_in_changes_between_members_as_percent_of_their_mean_size": 104.2}, "ωB97M-V against r²SCAN+rVV10": {"on_each_member's_sign": {"agree": 3, "disagree": 0}, "on_each_pair's_order": {"agree": 2, "disagree": 0, "too_close_to_tell": 1}, "mean_difference": -0.0933, "mean_absolute_difference_as_percent_of_the_mean_size": 11.0, "mean_absolute_difference_in_changes_between_members_as_percent_of_their_mean_size": 25.0}}}, {"quantity": "the energy of the fastest reaction's top on the layer with one molecule missing, from the reactants, in eV", "methods_and_checks": ["Plane-wave PAW DFT on slabs in the DFT code. Learned potentials proposed the structures, r²SCAN+rVV10 converged them, and any other method is a single point on those. Energies have no zero-point terms. Each member has the fastest of its searched reactions, by transition-state theory at 250 °C and 10 Pa, so the sort can change along the series. A product can fall back until its by-product leaves, or until a further step uses it up, which is assumed to take a second. An H atom that splits off an arriving molecule on a metal is assumed not to return. The layer is one packing in a small periodic cell, on an ideal slab, and a missing molecule repeats in every cell. A real layer has a range of gaps, and boundaries and dirt, and can spread aside to make room. A co-reactant can also change it, as by hydrolysing a silane's remaining ligands. So these numbers don't say whether a real film grows. No barrier in a layer has been checked against a measurement. Forty cases on layers were searched again, from another seed and with twice the effort. In r²SCAN+rVV10, 76 bound states moved by 0.06 eV on average (5% of the binding), and three were lower by 0.2 to 0.9 eV. 126 reactions' tops moved by 0.15 eV (13% of their mean distance from the gas's level): 12 were lower by 0.2 to 1.3 eV, and 14 higher by 0.2 to 1.0. So the fastest rate at 250 °C moved over a hundredfold on 17 of 75 faces. Both searches share their potentials and their rules for sites, and can miss the same path. These are calculated steps on ideal slabs, and no forecast of whether or where a film grows, even where the methods agree. A rule that we built on such steps called 22 of 50 published cases of selective deposition rightly (44%), where always saying “no selectivity” gets 25."], "members": [{"member": "AcOH [acetic acid]", "note": "O–H* + Zr(NMe₂)₄ → O–Zr(NMe₂)₃* + HNMe₂. Its top is a constrained structure, and no saddle.", "r²SCAN+rVV10": -0.94, "rev-vdW-DF2": -0.79, "optB88-vdW": -1.23, "HSE06-D3(BJ)": -0.86, "ωB97M-V": -0.91}, {"member": "SiMe₂(NMe₂)₂ [bis(dimethylamino)dimethylsilane]", "note": "O–H* + Zr(NMe₂)₄ → O–Zr(NMe₂)₃* + HNMe₂. It's taken to have no barrier, which DFT didn't test."}, {"member": "SiMe₃(NMe₂) [(dimethylamino)trimethylsilane]", "note": "O–H* + Zr(NMe₂)₄ → O–Zr(NMe₂)₃* + HNMe₂. Its top is a constrained structure, and no saddle.", "r²SCAN+rVV10": -0.61, "rev-vdW-DF2": -0.36, "optB88-vdW": -0.81, "HSE06-D3(BJ)": -0.55, "ωB97M-V": -0.71}], "agreement": {"margin": 0.1, "all methods": {"on_each_member's_sign": {"agree": 2, "disagree": 0}, "on_each_pair's_order": {"agree": 1, "disagree": 0}}, "rev-vdW-DF2 against r²SCAN+rVV10": {"on_each_member's_sign": {"agree": 2, "disagree": 0}, "on_each_pair's_order": {"agree": 1, "disagree": 0}, "mean_difference": 0.2, "mean_absolute_difference_as_percent_of_the_mean_size": 25.8, "mean_absolute_difference_in_changes_between_members_as_percent_of_their_mean_size": 30.3}, "optB88-vdW against r²SCAN+rVV10": {"on_each_member's_sign": {"agree": 2, "disagree": 0}, "on_each_pair's_order": {"agree": 1, "disagree": 0}, "mean_difference": -0.245, "mean_absolute_difference_as_percent_of_the_mean_size": 31.6, "mean_absolute_difference_in_changes_between_members_as_percent_of_their_mean_size": 27.3}, "HSE06-D3(BJ) against r²SCAN+rVV10": {"on_each_member's_sign": {"agree": 2, "disagree": 0}, "on_each_pair's_order": {"agree": 1, "disagree": 0}, "mean_difference": 0.07, "mean_absolute_difference_as_percent_of_the_mean_size": 9.0, "mean_absolute_difference_in_changes_between_members_as_percent_of_their_mean_size": 6.1}, "ωB97M-V against r²SCAN+rVV10": {"on_each_member's_sign": {"agree": 2, "disagree": 0}, "on_each_pair's_order": {"agree": 1, "disagree": 0}, "mean_difference": -0.035, "mean_absolute_difference_as_percent_of_the_mean_size": 8.4, "mean_absolute_difference_in_changes_between_members_as_percent_of_their_mean_size": 39.4}}}]}